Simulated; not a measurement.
{"formula": "Zr8C5N3", "space_group": "R-3m", "property": "Bader charges", "method": {"name": "r²SCAN, with Bader's analysis of the density", "program": "our DFT code", "known_error": "In our tests on over 100 crystals, our DFT code's and VASP's mean charges of an element differed by 0.01 e in the median, and by about 0.3 e at most, in perchlorates, where our DFT code's match a calculation with all the electrons."}, "notes": ["A Bader charge is not an oxidation state: in a salt it's usually smaller, and in an alloy it also counts how the atoms share the space.", "Our own script averages the atoms' charges, and gives any maximum of the density on a bond between two like atoms of a non-metal or metalloid to those atoms.", "Electrons between the atoms, as in an electride, count as an atom's unless the density has a maximum there."], "structure": {"cell": {"a": 6.599, "c": 16.167}, "sites": [["Zr", "6c", 0, 0, 0.2489], ["Zr", "18h", 0.1663, 0.8337, 0.0837], ["C", "3a", 0, 0, 0], ["C", "3b", 0, 0, 0.5], ["C", "9d", 0.5, 0, 0.5], ["N", "9e", 0.5, 0, 0]], "relaxed_in": "r²SCAN", "starting_structure": "a guess, made by putting other elements into another crystal's structure, and relaxing or resizing it with learned potentials"}, "values": {"mean_charges_e": {"Zr": 2.03, "C": -2.11, "N": -1.89}, "mean_basin_volumes_Å3": {"Zr": 11.4, "C": 14.4, "N": 13.2}}, "ground_state": {"method": "r²SCAN", "program": "our DFT code", "energy_above_hull_meV_per_atom": 6, "magnetic_order": "none"}, "run_times": {"this_property": ["Our DFT code, r²SCAN single point with Bader charges (16 atoms, 432 k-points): 22 s on 4 vCPUs (AMD EPYC)."]}}